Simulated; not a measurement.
{"material": "Pnma LaLuO₃(001) on F-43m LiZnN(110)", "family": "junctions of semiconductors and insulators", "design": {"substrate": "LiZnN", "film": "LaLuO3", "fit": 1}, "method": "One abrupt interface between two stoichiometric slabs in vacuum, at 0 K, with the film strained to the substrate. Indices are on the axes of each space group's standard setting. Each crystal was relaxed beforehand in r²SCAN+rVV10 in VASP. The learned potential PET-MAD ranked its faces and endings, and with D3 chose the arrangement, and but for magnetic metals and some other magnets set the film's thinning and inner displacements and each slab's far face, which DFT holds as they are. r²SCAN+rVV10 in our DFT code (PAW, 480 eV, dipole correction) relaxed up to 6 Å on each side of the interface, and the same atoms of each slab alone, for up to three pairs of endings. The values are those of the pair with the highest work of separation less the cost of its two cuts, which is the potential's less what the bare slabs gain in DFT. Band edges are those of the unstrained bulk crystals in HSE06, plus any spin–orbit shift from r²SCAN in VASP, lined up by the atoms' potentials in each slab's middle, and followed to the interface along any field there.", "check_against_measurements": {"summary": "The valence offsets were compared with published measurements on 103 pairs, whatever face was measured, and the conduction offsets on 40, many of them derived from measured gaps. They were 0.91 and 0.93 eV off (root mean square). Half of the valence offsets were within 0.38 eV, but 19 missed by over 1 eV, and the worst by 3.9 eV. Sorted afterwards, those with a face that is said to be made neutral by a partly filled plane, or with a warning of a field, did no better than predicting no change, and those with a gap of over 6 eV were about 1.2 eV off. The work and the dipole are unchecked. About a fifth of the library was added after this comparison: most of its magnets, ordered alloys and semimetals, every crystal of over 24 atoms, and those with Pr, Nd or a noble gas.", "properties": {"valence offset": {"bar": "missed, with a mean error in a change of 0.92 eV, against a bar of 0.35 and 1.76 for predicting no change", "least_change_taken_as_resolved": "0.95 eV"}, "conduction offset": {"bar": "missed, with a mean error in a change of 0.70 eV, against a bar of 0.35 and 1.42 for predicting no change", "least_change_taken_as_resolved": "0.95 eV"}}}, "known_limit": "Where our DFT code holds a lanthanide's 4f shell in the core, it uses pslibrary's PAW files with an added f projector. That projector was set by agreement with VASP, so a repeat in VASP isn't wholly independent. Our DFT code often warns that a k-mesh, which is shifted off Γ, lacks the crystal's symmetry. For 107 bulk crystals with that warning, the HSE06 gaps were within 0.1 eV of VASP's. Its effect on the slabs is untested.", "warnings": ["The 4f electrons of Lu are held in the core, as for a trivalent atom, by pslibrary's PAW files with an added f projector that was set by agreement with VASP.", "Nothing tests how far the two crystals would react in time, or whether this interface could be grown. Other faces, endings or oxygen contents can give very different values."], "substrate": {"formula": "LiZnN", "space_group": "F-43m", "lattice_lengths_A": [4.86, 4.86, 4.86], "face": "(110)", "cells_in_the_ending": 1, "outer_planes_before_relaxing": "LiZnN, LiZnN at 1.7 Å", "on_the_relaxed_bare_face": "each element's outermost atom lies at a depth of 0.0 Å for Li, 0.4 Å for N and 0.6 Å for Zn", "hse06_gap_eV": 1.9, "r2scan_rvv10_gap_without_spin_orbit_coupling_eV": 1.03, "spin_orbit_coupling_included": true, "bare_ionisation_energy_eV": 4.48, "bare_electron_affinity_eV": 2.58}, "film": {"formula": "LaLuO3", "space_group": "Pnma", "lattice_lengths_A": [5.956, 8.295, 5.778], "face": "(001)", "cells_in_the_ending": 1, "outer_planes_before_relaxing": "O₂, O at 0.5 Å, La₂Lu₂ at 1.1 Å, O at 1.8 Å", "on_the_relaxed_bare_face": "each element's outermost atom lies at a depth of 0.0 Å for O, 0.7 Å for La and 0.9 Å for Lu", "note": "The lattice lengths are the unstrained crystal's, and the bare levels the strained film's.", "hse06_gap_eV": 6.56, "r2scan_rvv10_gap_without_spin_orbit_coupling_eV": 5.11, "spin_orbit_coupling_included": true, "bare_ionisation_energy_eV": 6.0, "bare_electron_affinity_eV": -0.55}, "fit": "1 cell of LaLuO₃(001) on 3 of LiZnN(110), with [100] along [1-1-2], in 50.1 Å² and 187 atoms; the film is strained by +1.5% and −0.1% in the plane and −0.5% along its normal", "values": {"valence_offset_eV": -2.01, "conduction_offset_eV": 2.65, "work_of_separation_J_per_m2": 1.97, "shortest_distance_across_A": 1.81, "interface_dipole_eV": -0.48, "alignment": "straddling (type I), with the lower conduction edge in LiZnN and the higher valence edge in LiZnN"}, "standard_errors": {}, "definitions": {"valence_offset_eV": "The film's valence edge less the substrate's.", "conduction_offset_eV": "The film's conduction edge less the substrate's.", "work_of_separation_J_per_m2": "The energy to part the interface into two relaxed slabs, with the film still strained.", "shortest_distance_across_A": "The shortest distance between an atom of the substrate and one of the film.", "interface_dipole_eV": "How far joining raises the film's levels against the substrate's, from where a common vacuum level puts them."}, "search": ["the learned potential PET-MAD, with D3's dispersion, relaxed 32 placings, and has a work of separation of 2.06 J/m² for this one", "LiZnN ends, before relaxing and in one cell of its face, in LiZnN, LiZnN at 1.7 Å", "LaLuO₃ ends, before relaxing and in one cell of its face, in O₂, O at 0.5 Å, La₂Lu₂ at 1.1 Å, O at 1.8 Å"], "other_endings": [], "bonding": "shortest distance across 1.81 Å (O–Li, the film's atom first); contacts within 1.17 times their covalent radii and 0.7 Å of both atoms' shortest: O–Li 6.0 per nm² at 1.81–1.99 Å, O–Zn 4.0 per nm² at 1.95–2.05 Å, Lu–N 4.0 per nm² at 2.48–2.65 Å, La–N 4.0 per nm² at 2.56–3.00 Å, La–Zn 2.0 per nm² at 3.29 Å", "structure": {"cell_A": [[3.436, 4.86, 0.0], [-6.873, 4.86, 0.0], [0.0, 0.0, 56.0]], "symbols": "Li Zn N Li Zn N Li Zn N Li Zn N Li Zn N Li Zn N Li Zn N Li Zn N Li Zn N Li Zn N Li Zn N Li Zn N Li Zn N Li Zn N Li Zn N Li Zn N Li Zn N Li Zn N Li Zn N Li Zn N Li Zn N Li Zn N Li Zn N Li Zn N Li Zn N Li Zn N Li Zn N Li Zn N Li Zn N Li Zn N Li Zn N Li Zn N Li Zn N Li Zn N Li Zn N Li Zn N Li Zn N Li Zn N Li Zn N O O O La Lu Lu La O O O O O O La Lu Lu La O O O O O O La Lu Lu La O O O O O O La Lu Lu La O O O O O O La Lu Lu La O O O O O O La Lu Lu La O O O O O O La Lu Lu La O O O", "substrate_atoms": 117, "positions_from_the_learned_potential_A": [[-0.0, 4.86, 7.31], [-3.44, 7.51, 7.83], [-1.72, 8.48, 7.67], [-1.72, 7.24, 9.41], [-5.16, 4.84, 9.27], [-3.44, 6.07, 9.29], [-0.0, 0.0, 11.03], [-3.44, 2.45, 11.06], [-5.15, 3.65, 11.06], [-1.72, 7.29, 12.75], [-1.72, 4.86, 12.75], [-0.0, 6.07, 12.75], [-3.44, 4.86, 14.47], [-3.44, 7.29, 14.47], [-5.15, 3.64, 14.47], [-1.72, 7.29, 16.19], [-1.72, 4.86, 16.19], [-3.44, 6.07, 16.19], [-0.0, 4.86, 17.91], [-3.44, 7.29, 17.91], [-5.15, 3.64, 17.91], [-1.72, 7.29, 19.62], [-1.72, 4.86, 19.62], [-3.44, 6.07, 19.62], [-3.44, 4.86, 21.34], [-3.44, 2.43, 21.34], [-1.72, 8.5, 21.34], [-1.72, 7.29, 23.06], [-5.15, 4.86, 23.06], [-0.0, 6.07, 23.06], [-3.41, 4.87, 24.81], [-3.42, 7.29, 24.75], [-5.15, 3.66, 24.76], [-1.68, 7.28, 26.42], [-1.69, 4.86, 26.6], [-3.4, 6.07, 26.48], [-3.55, 5.05, 28.32], [-3.35, 7.4, 28.08], [-5.14, 3.74, 28.16], [-3.44, 4.86, 7.31], [0.0, 2.65, 7.83], [1.72, 3.62, 7.67], [-5.15, 7.24, 9.41], [1.72, 4.84, 9.27], [0.0, 1.21, 9.29], [-0.0, 4.86, 11.03], [-3.44, 7.31, 11.06], [1.72, 3.65, 11.06], [1.72, 2.43, 12.75], [-5.15, 4.86, 12.75], [-3.44, 6.07, 12.75], [0.0, 0.0, 14.47], [-0.0, 2.43, 14.47], [1.72, 3.64, 14.47], [-5.15, 7.29, 16.19], [-5.15, 4.86, 16.19], [0.0, 1.21, 16.19], [-3.44, 4.86, 17.91], [-0.0, 2.43, 17.91], [1.72, 3.64, 17.91], [-5.15, 7.29, 19.62], [-5.15, 4.86, 19.62], [-0.0, 1.21, 19.62], [0.0, 0.0, 21.34], [-3.44, 7.29, 21.34], [1.72, 3.64, 21.34], [1.72, 2.43, 23.06], [1.72, 4.86, 23.06], [-3.44, 6.07, 23.06], [3.42, 4.87, 24.77], [0.0, 2.45, 24.75], [1.72, 3.63, 24.76], [-5.1, 7.22, 26.44], [-5.17, 4.86, 26.49], [-0.05, 1.21, 26.49], [3.36, 4.87, 28.32], [-0.06, 2.66, 27.89], [1.68, 3.48, 28.12], [-0.0, 0.0, 7.31], [-3.44, 2.65, 7.83], [-1.72, 3.62, 7.67], [-1.72, 2.38, 9.41], [-1.72, 4.84, 9.27], [0.0, 6.07, 9.29], [-3.44, 4.86, 11.03], [0.0, 2.45, 11.06], [-1.72, 3.65, 11.06], [-1.72, 2.43, 12.75], [1.72, 4.86, 12.75], [-0.0, 1.21, 12.75], [-0.0, 4.86, 14.47], [-3.44, 2.43, 14.47], [-1.72, 3.64, 14.47], [-1.72, 2.43, 16.19], [1.72, 4.86, 16.19], [0.0, 6.07, 16.19], [-0.0, 0.0, 17.91], [-3.44, 2.43, 17.91], [-1.72, 3.64, 17.91], [-1.72, 2.43, 19.62], [1.72, 4.86, 19.62], [-0.0, 6.07, 19.62], [-0.0, 4.86, 21.34], [-0.0, 2.43, 21.34], [-1.72, 3.64, 21.34], [-1.72, 2.43, 23.06], [-1.72, 4.86, 23.06], [-0.0, 1.21, 23.06], [-0.02, 4.88, 24.78], [-3.45, 2.45, 24.73], [-1.71, 3.65, 24.79], [-1.79, 2.36, 26.37], [1.7, 4.8, 26.49], [0.01, 6.09, 26.48], [0.19, 4.99, 28.38], [-3.43, 2.65, 28.1], [-1.68, 3.72, 28.36], [-6.14, 5.76, 48.69], [-2.99, 3.53, 48.69], [-0.13, 3.63, 48.19], [-5.15, 3.82, 47.96], [-1.71, 5.02, 47.81], [1.71, 2.61, 47.8], [-1.52, 1.67, 48.1], [-3.12, 6.69, 47.62], [2.36, 4.51, 46.77], [-0.13, 6.27, 46.77], [1.01, 2.08, 45.93], [-1.97, 4.19, 45.93], [-4.89, 4.18, 45.7], [0.3, 4.23, 45.15], [-3.33, 2.73, 45.03], [0.08, 0.31, 45.03], [-3.51, 6.13, 44.88], [-1.77, 1.32, 44.34], [-3.87, 8.27, 43.84], [-1.37, 6.53, 43.83], [-5.64, 5.83, 43.26], [-3.09, 4.06, 43.28], [-0.05, 3.74, 42.8], [-5.21, 3.72, 42.23], [-1.62, 5.18, 42.13], [1.82, 2.75, 42.13], [-1.45, 1.77, 42.03], [-3.17, 6.63, 41.46], [2.41, 4.53, 41.0], [-0.14, 6.29, 40.97], [0.69, 2.1, 40.39], [-1.86, 3.86, 40.41], [-4.89, 4.19, 39.93], [0.27, 4.2, 39.36], [-3.33, 2.75, 39.26], [0.1, 0.32, 39.25], [-3.5, 6.15, 39.16], [-1.77, 1.31, 38.58], [-3.92, 8.25, 38.12], [-1.38, 6.49, 38.1], [-5.64, 5.83, 37.51], [-3.09, 4.06, 37.53], [-0.05, 3.74, 37.05], [-5.21, 3.72, 36.48], [-1.62, 5.18, 36.38], [1.82, 2.75, 36.38], [-1.45, 1.77, 36.28], [-3.17, 6.63, 35.71], [2.41, 4.53, 35.25], [-0.14, 6.29, 35.22], [0.66, 2.11, 34.67], [-1.86, 3.87, 34.64], [-4.88, 4.18, 34.18], [0.27, 4.19, 33.61], [-3.36, 2.75, 33.52], [0.15, 0.34, 33.49], [-3.47, 6.18, 33.37], [-1.78, 1.29, 32.93], [-3.8, 8.26, 32.34], [-1.36, 6.44, 32.3], [-5.43, 6.0, 31.89], [-2.98, 3.96, 31.73], [0.0, 3.75, 31.22], [-5.18, 3.88, 30.73], [-1.61, 5.19, 30.55], [1.93, 2.97, 30.52], [-1.52, 1.85, 30.71], [-3.36, 6.33, 29.82], [3.03, 4.86, 30.1], [-0.08, 6.32, 29.65]], "relaxed_positions_A": [[-0.0, 4.86, 7.31], [-3.44, 7.51, 7.83], [-1.72, 8.48, 7.67], [-1.72, 7.24, 9.41], [-5.16, 4.84, 9.27], [-3.44, 6.07, 9.29], [-0.0, 0.0, 11.03], [-3.44, 2.45, 11.06], [-5.15, 3.65, 11.06], [-1.72, 7.29, 12.75], [-1.72, 4.86, 12.75], [0.0, 6.07, 12.75], [-3.44, 4.86, 14.47], [-3.44, 7.29, 14.47], [-5.15, 3.64, 14.47], [-1.72, 7.29, 16.19], [-1.72, 4.86, 16.19], [-3.44, 6.07, 16.19], [0.0, 4.86, 17.91], [-3.44, 7.29, 17.91], [-5.15, 3.64, 17.91], [-1.72, 7.29, 19.62], [-1.72, 4.86, 19.62], [-3.44, 6.07, 19.62], [-3.44, 4.86, 21.34], [-3.44, 2.43, 21.34], [-1.72, 8.5, 21.34], [-1.72, 7.29, 23.06], [-5.15, 4.86, 23.06], [0.0, 6.07, 23.06], [-3.4, 4.87, 24.82], [-3.42, 7.29, 24.76], [-5.16, 3.66, 24.76], [-1.68, 7.27, 26.42], [-1.69, 4.86, 26.63], [-3.4, 6.08, 26.49], [-3.54, 5.06, 28.35], [-3.35, 7.41, 28.09], [-5.14, 3.75, 28.18], [-3.44, 4.86, 7.31], [0.0, 2.65, 7.83], [1.72, 3.62, 7.67], [-5.15, 7.24, 9.41], [1.72, 4.84, 9.27], [0.0, 1.21, 9.29], [-0.0, 4.86, 11.03], [-3.44, 7.31, 11.06], [1.72, 3.65, 11.06], [1.72, 2.43, 12.75], [-5.15, 4.86, 12.75], [-3.44, 6.07, 12.75], [0.0, 0.0, 14.47], [0.0, 2.43, 14.47], [1.72, 3.64, 14.47], [-5.15, 7.29, 16.19], [-5.15, 4.86, 16.19], [0.0, 1.21, 16.19], [-3.44, 4.86, 17.91], [0.0, 2.43, 17.91], [1.72, 3.64, 17.91], [-5.15, 7.29, 19.62], [-5.15, 4.86, 19.62], [0.0, 1.21, 19.62], [0.0, 0.0, 21.34], [-3.44, 7.29, 21.34], [1.72, 3.64, 21.34], [1.72, 2.43, 23.06], [1.72, 4.86, 23.06], [-3.44, 6.07, 23.06], [3.42, 4.87, 24.78], [-0.0, 2.45, 24.76], [1.72, 3.63, 24.76], [-5.1, 7.22, 26.45], [-5.17, 4.86, 26.51], [-0.06, 1.2, 26.49], [3.36, 4.87, 28.32], [-0.07, 2.67, 27.89], [1.67, 3.48, 28.15], [-0.0, 0.0, 7.31], [-3.44, 2.65, 7.83], [-1.72, 3.62, 7.67], [-1.72, 2.38, 9.41], [-1.72, 4.84, 9.27], [0.0, 6.07, 9.29], [-3.44, 4.86, 11.03], [0.0, 2.45, 11.06], [-1.72, 3.65, 11.06], [-1.72, 2.43, 12.75], [1.72, 4.86, 12.75], [0.0, 1.21, 12.75], [0.0, 4.86, 14.47], [-3.44, 2.43, 14.47], [-1.72, 3.64, 14.47], [-1.72, 2.43, 16.19], [1.72, 4.86, 16.19], [0.0, 6.07, 16.19], [0.0, 0.0, 17.91], [-3.44, 2.43, 17.91], [-1.72, 3.64, 17.91], [-1.72, 2.43, 19.62], [1.72, 4.86, 19.62], [0.0, 6.07, 19.62], [0.0, 4.86, 21.34], [0.0, 2.43, 21.34], [-1.72, 3.64, 21.34], [-1.72, 2.43, 23.06], [-1.72, 4.86, 23.06], [0.0, 1.21, 23.06], [-0.03, 4.89, 24.8], [-3.45, 2.45, 24.73], [-1.72, 3.65, 24.79], [-1.79, 2.34, 26.37], [1.68, 4.79, 26.51], [0.01, 6.09, 26.49], [0.2, 4.97, 28.44], [-3.43, 2.65, 28.1], [-1.69, 3.73, 28.39], [-6.14, 5.78, 48.7], [-2.99, 3.55, 48.7], [-0.13, 3.65, 48.2], [-5.15, 3.84, 47.97], [-1.71, 5.04, 47.82], [1.71, 2.63, 47.81], [-1.52, 1.69, 48.11], [-3.12, 6.71, 47.63], [2.36, 4.53, 46.78], [-0.13, 6.29, 46.78], [1.01, 2.1, 45.94], [-1.97, 4.21, 45.94], [-4.9, 4.2, 45.71], [0.29, 4.25, 45.16], [-3.33, 2.75, 45.04], [0.08, 0.33, 45.04], [-3.51, 6.15, 44.89], [-1.77, 1.34, 44.35], [-3.87, 8.29, 43.85], [-1.38, 6.54, 43.84], [-5.64, 5.84, 43.27], [-3.09, 4.08, 43.3], [-0.06, 3.76, 42.81], [-5.22, 3.74, 42.24], [-1.62, 5.2, 42.14], [1.82, 2.77, 42.14], [-1.45, 1.79, 42.04], [-3.17, 6.65, 41.47], [2.41, 4.55, 41.01], [-0.14, 6.31, 40.98], [0.69, 2.12, 40.4], [-1.86, 3.88, 40.42], [-4.89, 4.21, 39.94], [0.27, 4.22, 39.37], [-3.33, 2.77, 39.27], [0.1, 0.34, 39.26], [-3.5, 6.17, 39.17], [-1.77, 1.33, 38.59], [-3.92, 8.27, 38.13], [-1.38, 6.51, 38.11], [-5.64, 5.84, 37.52], [-3.09, 4.08, 37.54], [-0.06, 3.76, 37.06], [-5.22, 3.74, 36.49], [-1.62, 5.2, 36.39], [1.82, 2.77, 36.39], [-1.45, 1.79, 36.29], [-3.17, 6.65, 35.72], [2.41, 4.55, 35.26], [-0.14, 6.31, 35.23], [0.68, 2.12, 34.68], [-1.87, 3.91, 34.66], [-4.89, 4.19, 34.17], [0.27, 4.21, 33.61], [-3.36, 2.77, 33.54], [0.15, 0.36, 33.52], [-3.47, 6.21, 33.39], [-1.76, 1.33, 32.96], [-3.83, 8.3, 32.36], [-1.34, 6.45, 32.32], [-5.46, 6.03, 31.9], [-2.98, 3.98, 31.75], [0.01, 3.78, 31.22], [-5.18, 3.91, 30.73], [-1.6, 5.21, 30.58], [1.93, 2.98, 30.56], [-1.52, 1.86, 30.73], [-3.36, 6.35, 29.85], [3.03, 4.87, 30.1], [-0.1, 6.35, 29.67]], "largest_force_eV_per_A": 0.018}, "run_times": ["structure search with the learned potential PET-MAD and D3 (187 atoms): 393 s on 16 vCPUs (AMD EPYC).", "r²SCAN+rVV10 potentials and edges of a bulk crystal in our DFT code (3 atoms): 3 s on 16 vCPUs (AMD EPYC).", "HSE06 band edges of a bulk crystal in our DFT code (3 atoms): 5 s on 16 vCPUs (AMD EPYC).", "r²SCAN+rVV10 potentials and edges of a bulk crystal in our DFT code (20 atoms): 13 s on 16 vCPUs (AMD EPYC).", "HSE06 band edges of a bulk crystal in our DFT code (20 atoms): 108 s on 60 vCPUs (AMD EPYC).", "r²SCAN+rVV10 relaxation of a slab in our DFT code, 2 runs (70 to 187 atoms): 286 to 4,289 s each on 16 vCPUs (Intel Xeon).", "r²SCAN+rVV10 single point of a slab in our DFT code, 2 runs (70 to 187 atoms): 202 to 1,849 s each on 16 vCPUs (Intel Xeon).", "r²SCAN+rVV10 relaxation of a slab in our DFT code (117 atoms): 57 s on 16 vCPUs (AMD EPYC).", "r²SCAN+rVV10 single point of a slab in our DFT code (117 atoms): 263 s on 16 vCPUs (Intel Xeon)."]}